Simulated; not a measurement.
{"material": "Fm-3m CrN(100) on P4₂/mnm NiF₂(101)", "family": "junctions of semiconductors and insulators", "design": {"substrate": "NiF2", "film": "CrN", "fit": 1}, "method": "One abrupt interface between two stoichiometric slabs in vacuum, at 0 K, with the film strained to the substrate. Indices are on the axes of each space group's standard setting. Each crystal was relaxed beforehand in r²SCAN+rVV10 in VASP. The learned potential PET-MAD ranked its faces and endings, and with D3 chose the arrangement, and but for magnetic metals and some other magnets set the film's thinning and inner displacements and each slab's far face, which DFT holds as they are. r²SCAN+rVV10 in our DFT code (PAW, 480 eV, dipole correction) relaxed up to 6 Å on each side of the interface, and the same atoms of each slab alone, for up to three pairs of endings. The values are those of the pair with the highest work of separation less the cost of its two cuts, which is the potential's less what the bare slabs gain in DFT. Band edges are those of the unstrained bulk crystals in HSE06, plus any spin–orbit shift from r²SCAN in VASP, lined up by the atoms' potentials in each slab's middle, and followed to the interface along any field there.", "check_against_measurements": {"summary": "The valence offsets were compared with published measurements on 103 pairs, whatever face was measured, and the conduction offsets on 40, many of them derived from measured gaps. They were 0.91 and 0.93 eV off (root mean square). Half of the valence offsets were within 0.38 eV, but 19 missed by over 1 eV, and the worst by 3.9 eV. Sorted afterwards, those with a face that is said to be made neutral by a partly filled plane, or with a warning of a field, did no better than predicting no change, and those with a gap of over 6 eV were about 1.2 eV off. The work and the dipole are unchecked. About a fifth of the library was added after this comparison: most of its magnets, ordered alloys and semimetals, every crystal of over 24 atoms, and those with Pr, Nd or a noble gas.", "properties": {"valence offset": {"bar": "missed, with a mean error in a change of 0.92 eV, against a bar of 0.35 and 1.76 for predicting no change", "least_change_taken_as_resolved": "0.95 eV"}, "conduction offset": {"bar": "missed, with a mean error in a change of 0.70 eV, against a bar of 0.35 and 1.42 for predicting no change", "least_change_taken_as_resolved": "0.95 eV"}}}, "known_limit": "Our DFT code often warns that a k-mesh, which is shifted off Γ, lacks the crystal's symmetry. For 107 bulk crystals with that warning, the HSE06 gaps were within 0.1 eV of VASP's. Its effect on the slabs is untested.", "warnings": ["Real CrN has another antiferromagnetic order than this one.", "HSE06 can miss a magnet's gap by over 1 eV. It makes those of iron(III)'s and chromium(III)'s oxides too wide, and those of manganese(II)'s compounds too narrow.", "Only one relative direction of the two magnets' spins was tried.", "Nothing tests how far the two crystals would react in time, or whether this interface could be grown. Other faces, endings or oxygen contents can give very different values."], "caution": "Some of these results are doubtful; see the notes after them.", "substrate": {"formula": "NiF2", "space_group": "P4_2/mnm", "lattice_lengths_A": [4.618, 4.618, 3.058], "face": "(101)", "cells_in_the_ending": 1, "outer_planes_before_relaxing": "F₂, Ni₂ at 0.8 Å, F₂ at 1.5 Å, F₂ at 2.5 Å", "on_the_relaxed_bare_face": "each element's outermost atom lies at a depth of 0.0 Å for F and 0.8 Å for Ni", "space_group_note": "The group is that without the spins. The cell was relaxed in a magnetic order of lower symmetry.", "hse06_gap_eV": 5.99, "r2scan_rvv10_gap_without_spin_orbit_coupling_eV": 3.04, "spin_orbit_coupling_included": false, "bare_ionisation_energy_eV": 8.76, "bare_electron_affinity_eV": 2.77}, "film": {"formula": "CrN", "space_group": "Fm-3m", "lattice_lengths_A": [4.15, 4.15, 4.15], "face": "(100)", "cells_in_the_ending": 1, "outer_planes_before_relaxing": "Cr₂N₂, Cr₂N₂ at 2.1 Å", "on_the_relaxed_bare_face": "each element's outermost atom lies at a depth of 0.0 Å for N and 0.1 Å for Cr", "space_group_note": "The group is that without the spins. The cell was relaxed in a magnetic order of lower symmetry.", "note": "The lattice lengths are the unstrained crystal's, and the bare levels the strained film's.", "hse06_gap_eV": 1.62, "r2scan_rvv10_gap_without_spin_orbit_coupling_eV": 0.29, "spin_orbit_coupling_included": false, "bare_ionisation_energy_eV": 4.9, "bare_electron_affinity_eV": 3.28}, "fit": "3 cells of CrN(100) on 2 of NiF₂(101), with [01-1] along [10-1], in 51.2 Å² and 228 atoms; the film is strained by +3.1% and −3.9% in the plane and +0.4% along its normal", "values": {"valence_offset_eV": 3.12, "conduction_offset_eV": -1.25, "work_of_separation_J_per_m2": 1.41, "shortest_distance_across_A": 1.99, "interface_dipole_eV": -0.74, "alignment": "straddling (type I), with the lower conduction edge in CrN and the higher valence edge in CrN"}, "standard_errors": {}, "definitions": {"valence_offset_eV": "The film's valence edge less the substrate's.", "conduction_offset_eV": "The film's conduction edge less the substrate's.", "work_of_separation_J_per_m2": "The energy to part the interface into two relaxed slabs, with the film still strained.", "shortest_distance_across_A": "The shortest distance between an atom of the substrate and one of the film.", "interface_dipole_eV": "How far joining raises the film's levels against the substrate's, from where a common vacuum level puts them."}, "search": ["the learned potential PET-MAD, with D3's dispersion, relaxed 32 placings, and has a work of separation of 1.24 J/m² for this one", "NiF₂ ends, before relaxing and in one cell of its face, in F₂, Ni₂ at 0.8 Å, F₂ at 1.5 Å, F₂ at 2.5 Å", "CrN ends, before relaxing and in one cell of its face, in Cr₂N₂, Cr₂N₂ at 2.1 Å", "the potential has no spin, and was given Mg in place of Ni and Al in place of Cr", "in the search, magnetic CrN kept its bulk's structure throughout"], "other_endings": [], "bonding": "shortest distance across 1.99 Å (Cr–F, the film's atom first); contacts within 1.17 times their covalent radii and 0.7 Å of both atoms' shortest: Cr–F 9.8 per nm² at 1.99–2.18 Å, N–Ni 3.9 per nm² at 2.14–2.16 Å", "magnetism": ["bulk NiF₂ is antiferromagnetic, with 1.7 µB on Ni, which came lowest from 7 collinear starts in VASP's r²SCAN before it was relaxed, by 14 meV for each magnetic atom; longer and non-collinear orders weren't tried, and the real crystal's may differ", "in our DFT code's spheres, which differ from VASP's, its magnetic atoms nearest the interface have 1.6 µB on Ni, against 1.7 µB on Ni at the bare face; inside the slab they have 1.7 µB on Ni", "NiF₂'s cells are counted as magnetic ones, and its slab's moments needn't cancel", "bulk CrN is antiferromagnetic, with 2.8 µB on Cr, which came lowest from 3 collinear starts in VASP's r²SCAN before it was relaxed, by 23 meV for each magnetic atom; longer and non-collinear orders weren't tried, and the real crystal's may differ", "in our DFT code's spheres, which differ from VASP's, its magnetic atoms nearest the interface have 2.2 to 2.3 µB on Cr, against 2.3 µB on Cr at the bare face; inside the slab they have 2.3 to 2.4 µB on Cr", "CrN's cells are counted as magnetic ones, and its slab's moments needn't cancel", "with spins started as in the bulk, the joined cell has −0.2 µB, and its parts 0.0"], "moments_of_the_structures_atoms_bohr_magnetons": [-0.0, 0.0, 1.66, -1.65, -0.03, 0.03, -0.05, 0.05, 1.69, -1.69, -0.04, 0.04, -0.04, 0.04, 1.7, -1.7, -0.04, 0.04, -0.04, 0.04, 1.7, -1.7, -0.04, 0.04, -0.04, 0.04, 1.7, -1.7, -0.04, 0.03, -0.04, 0.04, 1.7, -1.7, -0.04, 0.03, -0.03, 0.03, 1.69, -1.7, -0.02, 0.04, -0.02, -0.0, 1.61, -1.6, -0.01, 0.01, -0.0, 0.0, 1.66, -1.65, -0.03, 0.03, -0.05, 0.05, 1.69, -1.69, -0.04, 0.04, -0.04, 0.04, 1.7, -1.7, -0.04, 0.04, -0.04, 0.04, 1.7, -1.7, -0.04, 0.04, -0.04, 0.04, 1.7, -1.7, -0.03, 0.04, -0.04, 0.04, 1.69, -1.69, -0.03, 0.04, -0.04, 0.04, 1.59, -1.69, -0.04, 0.02, -0.04, 0.04, 1.61, -1.6, -0.01, 0.0, 2.4, -0.01, -2.4, 0.01, 2.33, 0.04, -2.33, -0.04, 2.35, -0.0, -2.35, 0.0, 2.35, -0.0, -2.35, 0.0, 2.35, 0.0, -2.35, -0.0, 2.35, 0.0, -2.35, -0.0, 2.35, 0.0, -2.35, 0.0, 2.31, 0.0, -2.35, -0.0, 2.34, -0.0, -2.34, -0.01, 2.33, -0.01, -2.23, 0.01, 2.23, 0.01, -2.33, 0.08, 2.4, -0.01, -2.4, 0.01, 2.33, 0.04, -2.33, -0.04, 2.35, -0.0, -2.35, 0.0, 2.35, -0.0, -2.35, 0.0, 2.35, 0.0, -2.35, -0.0, 2.35, 0.0, -2.35, -0.0, 2.35, 0.0, -2.35, -0.0, 2.34, 0.0, -2.34, -0.0, 2.34, 0.0, -2.34, -0.0, 2.33, -0.01, -2.33, 0.01, 2.3, -0.04, -2.29, 0.04, 2.4, -0.01, -2.4, 0.01, 2.33, 0.04, -2.33, -0.04, 2.35, -0.0, -2.35, 0.0, 2.35, -0.0, -2.35, 0.0, 2.35, 0.0, -2.35, -0.0, 2.35, 0.0, -2.35, -0.0, 2.35, -0.0, -2.35, -0.0, 2.34, 0.0, -2.31, -0.0, 2.34, 0.01, -2.32, 0.0, 2.24, -0.03, -2.33, 0.02, 2.29, -0.08, -2.29, -0.01], "structure": {"cell_A": [[0.0, 5.539, 0.0], [-9.237, 0.0, 0.0], [0.0, 0.0, 56.0]], "symbols": "F F Ni Ni F F F F Ni Ni F F F F Ni Ni F F F F Ni Ni F F F F Ni Ni F F F F Ni Ni F F F F Ni Ni F F F F Ni Ni F F F F Ni Ni F F F F Ni Ni F F F F Ni Ni F F F F Ni Ni F F F F Ni Ni F F F F Ni Ni F F F F Ni Ni F F F F Ni Ni F F Cr N Cr N Cr N Cr N Cr N Cr N Cr N Cr N Cr N Cr N Cr N Cr N Cr N Cr N Cr N Cr N Cr N Cr N Cr N Cr N Cr N Cr N Cr N Cr N Cr N Cr N Cr N Cr N Cr N Cr N Cr N Cr N Cr N Cr N Cr N Cr N Cr N Cr N Cr N Cr N Cr N Cr N Cr N Cr N Cr N Cr N Cr N Cr N Cr N Cr N Cr N Cr N Cr N Cr N Cr N Cr N Cr N Cr N Cr N Cr N Cr N Cr N Cr N Cr N Cr N Cr N", "substrate_atoms": 96, "positions_from_the_learned_potential_A": [[-3.25, 5.07, 7.02], [-3.68, 2.3, 7.02], [-9.1, 0.77, 7.8], [-2.44, 3.54, 7.8], [-1.4, 1.9, 8.46], [-0.91, 4.67, 8.46], [-3.23, 3.4, 9.58], [-3.7, 0.63, 9.58], [-0.02, 4.57, 10.28], [-2.29, 1.8, 10.28], [-1.4, 0.2, 11.05], [-0.91, 2.97, 11.05], [-3.22, 1.74, 12.05], [-3.71, 4.5, 12.05], [-0.0, 2.9, 12.82], [-2.31, 0.13, 12.82], [-1.4, 4.07, 13.59], [-0.91, 1.3, 13.59], [-3.22, 0.05, 14.6], [-3.71, 2.82, 14.6], [-0.0, 1.21, 15.37], [-2.31, 3.98, 15.37], [-1.4, 2.38, 16.14], [-0.91, 5.15, 16.14], [-3.22, 3.9, 17.15], [-3.71, 1.13, 17.15], [0.0, 5.06, 17.92], [-2.31, 2.29, 17.92], [-1.4, 0.69, 18.69], [-0.91, 3.46, 18.69], [-3.22, 2.21, 19.7], [-3.71, 4.98, 19.7], [-0.0, 3.38, 20.47], [-2.31, 0.61, 20.47], [-1.4, 4.55, 21.32], [-0.97, 1.81, 21.24], [-3.22, 0.54, 22.35], [-3.71, 3.29, 22.32], [-0.05, 1.68, 22.93], [-2.33, 4.45, 23.14], [-1.41, 2.86, 23.91], [-0.96, 0.15, 23.85], [-3.25, 4.29, 25.2], [-3.42, 1.47, 25.92], [-4.79, 0.02, 25.89], [-1.97, 2.82, 25.89], [-0.53, 1.51, 26.27], [-0.47, 4.09, 26.23], [-7.87, 5.07, 7.02], [-8.3, 2.3, 7.02], [-4.49, 0.77, 7.8], [-7.06, 3.54, 7.8], [-6.01, 1.9, 8.46], [-5.53, 4.67, 8.46], [-7.84, 3.4, 9.58], [-8.32, 0.63, 9.58], [-4.64, 4.57, 10.28], [-6.9, 1.8, 10.28], [-6.02, 0.2, 11.05], [-5.53, 2.97, 11.05], [-7.84, 1.74, 12.05], [-8.33, 4.5, 12.05], [-4.62, 2.9, 12.82], [-6.93, 0.13, 12.82], [-6.02, 4.07, 13.59], [-5.53, 1.3, 13.59], [-7.84, 0.05, 14.6], [-8.33, 2.82, 14.6], [-4.62, 1.21, 15.37], [-6.93, 3.98, 15.37], [-6.02, 2.38, 16.14], [-5.53, 5.15, 16.14], [-7.84, 3.9, 17.15], [-8.33, 1.13, 17.15], [-4.62, 5.06, 17.92], [-6.93, 2.29, 17.92], [-6.02, 0.69, 18.69], [-5.53, 3.46, 18.69], [-7.84, 2.21, 19.7], [-8.33, 4.98, 19.7], [-4.62, 3.38, 20.47], [-6.93, 0.61, 20.47], [-5.92, 4.6, 21.25], [-5.56, 1.81, 21.25], [-7.85, 0.47, 22.19], [-8.26, 3.24, 22.18], [-4.68, 1.68, 22.96], [-6.84, 4.45, 22.94], [-5.89, 2.92, 23.85], [-5.41, 0.16, 23.92], [-7.92, 4.32, 24.5], [-8.13, 1.56, 24.47], [-8.94, 0.07, 25.42], [-7.15, 2.82, 25.47], [-6.3, 1.32, 26.23], [-6.21, 4.25, 26.26], [-6.46, 2.42, 48.98], [-4.92, 1.03, 48.98], [-6.46, 5.19, 48.98], [-4.92, 3.8, 48.98], [-4.92, 0.93, 46.9], [-6.46, 5.09, 46.9], [-4.92, 3.7, 46.9], [-6.46, 2.32, 46.9], [-6.46, 4.99, 44.82], [-4.92, 3.6, 44.82], [-6.46, 2.22, 44.82], [-4.92, 0.83, 44.82], [-4.92, 3.5, 42.73], [-6.46, 2.12, 42.73], [-4.92, 0.73, 42.73], [-6.46, 4.89, 42.73], [-6.46, 2.02, 40.65], [-4.92, 0.63, 40.65], [-6.46, 4.78, 40.65], [-4.92, 3.4, 40.65], [-4.92, 0.53, 38.57], [-6.46, 4.68, 38.57], [-4.92, 3.3, 38.57], [-6.46, 1.92, 38.57], [-6.46, 4.58, 36.49], [-4.92, 3.2, 36.49], [-6.46, 1.82, 36.49], [-4.92, 0.43, 36.49], [-4.92, 3.1, 34.41], [-6.46, 1.71, 34.41], [-4.92, 0.33, 34.41], [-6.46, 4.48, 34.41], [-6.46, 1.61, 32.33], [-4.92, 0.23, 32.33], [-6.46, 4.38, 32.33], [-4.92, 3.0, 32.33], [-4.92, 0.13, 30.25], [-6.46, 4.28, 30.25], [-4.92, 2.9, 30.25], [-6.46, 1.51, 30.25], [-3.38, 4.18, 28.16], [-4.92, 2.8, 28.16], [-3.38, 1.41, 28.16], [-4.92, 0.03, 28.16], [-0.3, 2.42, 48.98], [-7.99, 1.03, 48.98], [-0.3, 5.19, 48.98], [-7.99, 3.8, 48.98], [-7.99, 0.93, 46.9], [-0.3, 5.09, 46.9], [-7.99, 3.7, 46.9], [-0.3, 2.32, 46.9], [-0.3, 4.99, 44.82], [-7.99, 3.6, 44.82], [-0.3, 2.22, 44.82], [-7.99, 0.83, 44.82], [-7.99, 3.5, 42.73], [-0.3, 2.12, 42.73], [-7.99, 0.73, 42.73], [-0.3, 4.89, 42.73], [-0.3, 2.02, 40.65], [-7.99, 0.63, 40.65], [-0.3, 4.78, 40.65], [-7.99, 3.4, 40.65], [-7.99, 0.53, 38.57], [-0.3, 4.68, 38.57], [-7.99, 3.3, 38.57], [-0.3, 1.92, 38.57], [-0.3, 4.58, 36.49], [-7.99, 3.2, 36.49], [-0.3, 1.82, 36.49], [-7.99, 0.43, 36.49], [-7.99, 3.1, 34.41], [-0.3, 1.71, 34.41], [-7.99, 0.33, 34.41], [-0.3, 4.48, 34.41], [-0.3, 1.61, 32.33], [-7.99, 0.23, 32.33], [-0.3, 4.38, 32.33], [-7.99, 3.0, 32.33], [-7.99, 0.13, 30.25], [-0.3, 4.28, 30.25], [-7.99, 2.9, 30.25], [-0.3, 1.51, 30.25], [-6.46, 4.18, 28.16], [-7.99, 2.8, 28.16], [-6.46, 1.41, 28.16], [-7.99, 0.03, 28.16], [-3.38, 2.42, 48.98], [-1.84, 1.03, 48.98], [-3.38, 5.19, 48.98], [-1.84, 3.8, 48.98], [-1.84, 0.93, 46.9], [-3.38, 5.09, 46.9], [-1.84, 3.7, 46.9], [-3.38, 2.32, 46.9], [-3.38, 4.99, 44.82], [-1.84, 3.6, 44.82], [-3.38, 2.22, 44.82], [-1.84, 0.83, 44.82], [-1.84, 3.5, 42.73], [-3.38, 2.12, 42.73], [-1.84, 0.73, 42.73], [-3.38, 4.89, 42.73], [-3.38, 2.02, 40.65], [-1.84, 0.63, 40.65], [-3.38, 4.78, 40.65], [-1.84, 3.4, 40.65], [-1.84, 0.53, 38.57], [-3.38, 4.68, 38.57], [-1.84, 3.3, 38.57], [-3.38, 1.92, 38.57], [-3.38, 4.58, 36.49], [-1.84, 3.2, 36.49], [-3.38, 1.82, 36.49], [-1.84, 0.43, 36.49], [-1.84, 3.1, 34.41], [-3.38, 1.71, 34.41], [-1.84, 0.33, 34.41], [-3.38, 4.48, 34.41], [-3.38, 1.61, 32.33], [-1.84, 0.23, 32.33], [-3.38, 4.38, 32.33], [-1.84, 3.0, 32.33], [-1.84, 0.13, 30.25], [-3.38, 4.28, 30.25], [-1.84, 2.9, 30.25], [-3.38, 1.51, 30.25], [-0.3, 4.18, 28.16], [-1.84, 2.8, 28.16], [-0.3, 1.41, 28.16], [-1.84, 0.03, 28.16]], "relaxed_positions_A": [[-3.25, 5.07, 7.02], [-3.68, 2.3, 7.02], [-9.1, 0.77, 7.8], [-2.44, 3.54, 7.8], [-1.4, 1.9, 8.46], [-0.91, 4.67, 8.46], [-3.23, 3.4, 9.58], [-3.7, 0.63, 9.58], [-0.02, 4.57, 10.28], [-2.29, 1.8, 10.28], [-1.4, 0.2, 11.05], [-0.91, 2.97, 11.05], [-3.22, 1.74, 12.05], [-3.71, 4.5, 12.05], [0.0, 2.9, 12.82], [-2.31, 0.13, 12.82], [-1.4, 4.07, 13.59], [-0.91, 1.3, 13.59], [-3.22, 0.05, 14.6], [-3.71, 2.82, 14.6], [0.0, 1.21, 15.37], [-2.31, 3.98, 15.37], [-1.4, 2.38, 16.14], [-0.91, 5.15, 16.14], [-3.22, 3.9, 17.15], [-3.71, 1.13, 17.15], [0.0, 5.06, 17.92], [-2.31, 2.29, 17.92], [-1.4, 0.69, 18.69], [-0.91, 3.46, 18.69], [-3.22, 2.21, 19.7], [-3.71, 4.98, 19.7], [0.0, 3.38, 20.47], [-2.31, 0.61, 20.47], [-1.41, 4.54, 21.31], [-0.97, 1.81, 21.22], [-3.2, 0.52, 22.31], [-3.71, 3.29, 22.29], [-0.06, 1.7, 22.95], [-2.34, 4.44, 23.16], [-1.44, 2.84, 23.9], [-0.96, 0.13, 23.84], [-3.23, 4.33, 25.19], [-3.43, 1.48, 26.03], [-4.73, -0.02, 25.96], [-2.01, 2.86, 25.98], [-0.62, 1.49, 26.26], [-0.51, 4.1, 26.23], [-7.87, 5.07, 7.02], [-8.3, 2.3, 7.02], [-4.49, 0.77, 7.8], [-7.06, 3.54, 7.8], [-6.01, 1.9, 8.46], [-5.53, 4.67, 8.46], [-7.84, 3.4, 9.58], [-8.32, 0.63, 9.58], [-4.64, 4.57, 10.28], [-6.9, 1.8, 10.28], [-6.02, 0.2, 11.05], [-5.53, 2.97, 11.05], [-7.84, 1.74, 12.05], [-8.33, 4.5, 12.05], [-4.62, 2.9, 12.82], [-6.93, 0.13, 12.82], [-6.02, 4.07, 13.59], [-5.53, 1.3, 13.59], [-7.84, 0.05, 14.6], [-8.33, 2.82, 14.6], [-4.62, 1.21, 15.37], [-6.93, 3.98, 15.37], [-6.02, 2.38, 16.14], [-5.53, 5.15, 16.14], [-7.84, 3.9, 17.15], [-8.33, 1.13, 17.15], [-4.62, 5.06, 17.92], [-6.93, 2.29, 17.92], [-6.02, 0.69, 18.69], [-5.53, 3.46, 18.69], [-7.84, 2.21, 19.7], [-8.33, 4.98, 19.7], [-4.62, 3.38, 20.47], [-6.93, 0.61, 20.47], [-5.93, 4.6, 21.22], [-5.55, 1.79, 21.24], [-7.88, 0.46, 22.18], [-8.25, 3.24, 22.18], [-4.62, 1.67, 23.02], [-6.82, 4.47, 22.96], [-5.89, 2.91, 23.83], [-5.4, 0.11, 23.9], [-7.95, 4.27, 24.5], [-8.1, 1.51, 24.46], [-8.93, 0.06, 25.43], [-7.12, 2.79, 25.46], [-6.25, 1.27, 26.22], [-6.13, 4.19, 26.25], [-6.46, 2.45, 48.95], [-4.92, 1.07, 48.95], [-6.46, 5.22, 48.95], [-4.92, 3.84, 48.95], [-4.92, 0.97, 46.86], [-6.46, 5.12, 46.86], [-4.92, 3.74, 46.86], [-6.46, 2.35, 46.86], [-6.46, 5.02, 44.78], [-4.92, 3.63, 44.78], [-6.46, 2.25, 44.78], [-4.92, 0.87, 44.78], [-4.92, 3.53, 42.7], [-6.46, 2.15, 42.7], [-4.92, 0.76, 42.7], [-6.46, 4.92, 42.7], [-6.46, 2.05, 40.62], [-4.92, 0.66, 40.62], [-6.46, 4.82, 40.62], [-4.92, 3.43, 40.62], [-4.92, 0.56, 38.54], [-6.46, 4.72, 38.54], [-4.92, 3.33, 38.54], [-6.46, 1.95, 38.54], [-6.46, 4.62, 36.46], [-4.92, 3.23, 36.46], [-6.46, 1.85, 36.46], [-4.92, 0.46, 36.46], [-4.92, 3.13, 34.38], [-6.46, 1.75, 34.38], [-4.92, 0.36, 34.38], [-6.46, 4.52, 34.38], [-6.46, 1.65, 32.31], [-4.92, 0.26, 32.3], [-6.46, 4.41, 32.31], [-4.92, 3.03, 32.35], [-4.92, 0.15, 30.25], [-6.46, 4.32, 30.23], [-4.92, 2.91, 30.26], [-6.46, 1.53, 30.24], [-3.36, 4.18, 28.3], [-4.91, 2.81, 28.29], [-3.39, 1.42, 28.2], [-4.87, 0.04, 28.11], [-0.3, 2.45, 48.95], [-8.0, 1.07, 48.95], [-0.3, 5.22, 48.95], [-8.0, 3.84, 48.95], [-8.0, 0.97, 46.86], [-0.3, 5.12, 46.86], [-8.0, 3.74, 46.86], [-0.3, 2.35, 46.86], [-0.3, 5.02, 44.78], [-8.0, 3.63, 44.78], [-0.3, 2.25, 44.78], [-8.0, 0.87, 44.78], [-8.0, 3.53, 42.7], [-0.3, 2.15, 42.7], [-8.0, 0.76, 42.7], [-0.3, 4.92, 42.7], [-0.3, 2.05, 40.62], [-8.0, 0.66, 40.62], [-0.3, 4.82, 40.62], [-8.0, 3.43, 40.62], [-8.0, 0.56, 38.54], [-0.3, 4.72, 38.54], [-8.0, 3.33, 38.54], [-0.3, 1.95, 38.54], [-0.3, 4.62, 36.46], [-8.0, 3.23, 36.46], [-0.3, 1.85, 36.46], [-8.0, 0.46, 36.46], [-8.0, 3.13, 34.38], [-0.3, 1.75, 34.38], [-8.0, 0.36, 34.38], [-0.3, 4.52, 34.38], [-0.29, 1.64, 32.31], [-8.0, 0.26, 32.32], [-0.3, 4.42, 32.31], [-7.99, 3.03, 32.32], [-8.0, 0.16, 30.22], [-0.29, 4.3, 30.24], [-7.99, 2.93, 30.22], [-0.3, 1.55, 30.24], [-6.44, 4.15, 28.22], [-7.97, 2.8, 28.14], [-6.45, 1.39, 28.21], [-8.02, 0.04, 28.16], [-3.38, 2.45, 48.95], [-1.84, 1.07, 48.95], [-3.38, 5.22, 48.95], [-1.84, 3.84, 48.95], [-1.84, 0.97, 46.86], [-3.38, 5.12, 46.86], [-1.84, 3.74, 46.86], [-3.38, 2.35, 46.86], [-3.38, 5.02, 44.78], [-1.84, 3.63, 44.78], [-3.38, 2.25, 44.78], [-1.84, 0.87, 44.78], [-1.84, 3.53, 42.7], [-3.38, 2.15, 42.7], [-1.84, 0.76, 42.7], [-3.38, 4.92, 42.7], [-3.38, 2.05, 40.62], [-1.84, 0.66, 40.62], [-3.38, 4.82, 40.62], [-1.84, 3.43, 40.62], [-1.84, 0.56, 38.54], [-3.38, 4.72, 38.54], [-1.84, 3.33, 38.54], [-3.38, 1.95, 38.54], [-3.38, 4.62, 36.46], [-1.84, 3.23, 36.46], [-3.38, 1.85, 36.46], [-1.84, 0.46, 36.46], [-1.84, 3.13, 34.38], [-3.38, 1.75, 34.38], [-1.84, 0.36, 34.38], [-3.38, 4.52, 34.38], [-3.38, 1.64, 32.32], [-1.84, 0.26, 32.35], [-3.38, 4.41, 32.33], [-1.84, 3.03, 32.3], [-1.84, 0.15, 30.26], [-3.38, 4.32, 30.25], [-1.84, 2.92, 30.25], [-3.37, 1.54, 30.23], [-0.3, 4.17, 28.22], [-1.89, 2.84, 28.12], [-0.32, 1.39, 28.23], [-1.85, 0.04, 28.28]], "largest_force_eV_per_A": 0.055}, "notes_on_the_results": {"warnings": ["The joined cell has rearranged, moving an atom of F in NiF₂ by 1.3 Å, and another search could end elsewhere."]}, "run_times": ["structure search with the learned potential PET-MAD and D3 (228 atoms): 325 s on 16 vCPUs (Intel Xeon).", "r²SCAN+rVV10 potentials and edges of a bulk crystal in our DFT code, 2 runs (4 to 6 atoms): 5 to 6 s each on 16 vCPUs (AMD EPYC).", "HSE06 band edges of a bulk crystal in our DFT code, 2 runs (4 to 6 atoms): 16 to 26 s each on 16 vCPUs (Intel Xeon).", "r²SCAN+rVV10 relaxation of a slab in our DFT code (228 atoms): 3,521 s on 60 vCPUs (Intel Xeon).", "r²SCAN+rVV10 single point of a slab in our DFT code (228 atoms): 673 s on 60 vCPUs (Intel Xeon).", "r²SCAN+rVV10 relaxation of a slab in our DFT code, 2 runs (96 to 132 atoms): 211 to 729 s each on 16 vCPUs (AMD EPYC, Intel Xeon).", "r²SCAN+rVV10 single point of a slab in our DFT code, 2 runs (96 to 132 atoms): 86 to 179 s each on 16 vCPUs (Intel Xeon)."]}